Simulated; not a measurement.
{"formula": "Y2Pd5Ag", "space_group": "Pbam", "property": "plasma frequency and Fermi velocity", "method": {"name": "r²SCAN", "program": "The DFT code and BoltzTraP2 26.3.1", "known_error": "In our tests on 28 metals, its plasma frequencies missed the measured ones by 13% in the median and were mostly too high, most of all in the magnets Fe and FeSn, at 1.7 and 2.6 times the measured."}, "notes": ["BoltzTraP2 interpolated the bands from 6182 irreducible k-points. The sums over the Fermi surface are at 300 K, without spin–orbit coupling. The plasma frequency is Drude's, unscreened. All electrons are taken to have one mean free path λ, which isn't calculated. Correlations that make electrons heavier are left out."], "caution": "The crystal's structure or ground state is in some doubt; see the notes after the results.", "values": {"plasma_frequency_eV": 4.17, "rms_fermi_velocity_1e5_m_per_s": 7.98, "resistivity_times_mean_free_path_1e-16_ohm_m2": 23.5, "lowest_plasma_frequency_eV": 3.95, "highest_plasma_frequency_eV": 4.29, "resistivity_times_mean_free_path_along_best_axis_1e-16_ohm_m2": 22.5, "resistivity_times_mean_free_path_along_worst_axis_1e-16_ohm_m2": 25.2}, "structure": {"cell": {"a": 5.787, "b": 11.563, "c": 4.174}, "sites": [["Y", "4g", 0.2268, 0.1314, 0], ["Pd", "2b", 0, 0, 0.5], ["Pd", "4g", 0.2335, 0.3786, 0], ["Pd", "4h", 0.0213, 0.7504, 0.5], ["Ag", "2d", 0, 0.5, 0.5]], "relaxed_in": "r²SCAN", "starting_structure": "a guess, made by putting other elements into another crystal's structure, and relaxing or resizing it with learned potentials"}, "ground_state": {"method": "r²SCAN", "program": "dft", "energy_above_hull_meV_per_atom": 0, "magnetic_order": "none"}, "notes_on_the_results": {"notes": ["The plasma frequency is 4.29 eV along a, 4.26 along b and 3.95 along c, with a root mean square of 4.17. On their own k-mesh, these sums have 0.18 states per eV and atom at the Fermi level.", "The resistivity times λ is 22.5 × 10⁻¹⁶ Ω m² along a, 23.0 along b and 25.2 along c, with a harmonic mean of 23.5.", "The remaining notes are on the crystal's structure and ground state.", "Learned potentials relaxed some other structures of this formula and put them higher, and DFT didn't calculate them, so one may still be lower."]}, "run_times": {"this_property": ["r²SCAN single point with band energies, 23 runs (16 atoms, 180 k-points): from 14 s (bands at 56 k-points) to 1.8 min (bands at 320 k-points) on 16 vCPUs, summing to 18 min.", "BoltzTraP2, band interpolation and Boltzmann transport, 5 runs (16 atoms, 4 bands): from 6 s (350 irreducible k-points) to 45 s (2,304 irreducible k-points) on 4 vCPUs (AMD EPYC), summing to 76 s.", "BoltzTraP2, band interpolation and Boltzmann transport (16 atoms, 4 bands, 6,182 irreducible k-points): 1.9 min on 32 vCPUs (Intel Xeon).", "Together these used 5.9 vCPU-hours."]}}